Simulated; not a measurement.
{"formula": "Bi10O12(SeO4)3", "space_group": "C2", "property": "surface energy and band edges", "of": {"face": "(2 0 -1)", "terminations": ["O, with O at 0.15 Å and BiSe at 0.33 Å beneath it as cut", "Bi, with 4 O at 0.48 Å beneath it as cut"]}, "method": {"name": "r²SCAN on a slab, with HSE06 for the band edges that are marked so", "program": "dft", "known_error": "We haven't tested such a face's values against measurement."}, "notes": ["The surface stress is rough: in our test on one face of a metal, it went from 0.8 to 1.9 N/m with the mesh and the thickness.", "The slab's two sides differ, so its energy and stress are their means, and any pair of numbers is in the order of the terminations.", "The slab is bare and stoichiometric. A learned potential (PET-OMat) chose its cut and starting positions, from which r²SCAN relaxed it, with its middle held. A reconstruction may have been missed.", "The remaining notes are on the crystal's structure and ground state.", "With spin–orbit coupling a gap in r²SCAN is usually too narrow, so it needn't be nearer the real one than the gap without."], "caution": "Some of these results are doubtful; see the notes after them.", "values": {"mean_surface_energy_J_per_m2": 0.68, "ionisation_energy_eV": null, "electron_affinity_eV": null, "mean_tensile_surface_stress_averaged_over_directions_N_per_m": -0.4, "outer_atoms_move_out_from_slab_middle_A": [{"O": -0.35}, {"Bi": -0.66}]}, "structure": {"cell": {"a": 23.791, "b": 5.706, "c": 8.502, "beta": 97}, "sites": [["Bi", "4c", 0.0347, 0, 0.3156], ["Bi", "4c", 0.077, 0.4985, 0.5877], ["Bi", "4c", 0.1463, 0.4959, 0.2398], ["Bi", "4c", 0.1933, 0.9236, 0.5443], ["Bi", "4c", 0.2412, 0.4961, 0.8152], ["Se", "2a", 0, 0.4875, 0], ["Se", "4c", 0.1304, 0.9728, 0.9177], ["O", "2b", 0, 0.2064, 0.5], ["O", "2b", 0, 0.7231, 0.5], ["O", "4c", 0.0201, 0.3278, 0.8553], ["O", "4c", 0.0526, 0.6543, 0.079], ["O", "4c", 0.0798, 0.9031, 0.7759], ["O", "4c", 0.1007, 0.274, 0.3942], ["O", "4c", 0.1077, 0.7578, 0.4154], ["O", "4c", 0.1127, 0.0972, 0.0794], ["O", "4c", 0.1686, 0.7366, 0.9735], ["O", "4c", 0.1739, 0.1518, 0.8371], ["O", "4c", 0.1771, 0.5726, 0.6336], ["O", "4c", 0.2207, 0.7593, 0.3395], ["O", "4c", 0.2235, 0.2758, 0.3129]], "relaxed_in": "r²SCAN", "starting_structure": "a guess, made by putting other elements into another crystal's structure, and relaxing or resizing it with learned potentials", "slab": {"atoms": 111, "thickness_A": 21.9, "surface_cell": {"a": 5.71, "b": 14.05, "gamma": 78.3}}}, "ground_state": {"method": "r²SCAN", "program": "dft", "energy_above_hull_meV_per_atom": 0, "magnetic_order": "none"}, "notes_on_the_results": {"notes": ["Once relaxed, the slab seems to have an electric field inside, which tilts its levels from one face to the other. So its levels are unreliable, and aren't given as values.", "The slab has no gap, because its faces have states of their own or charge passes between them. Moments or a larger reconstruction could open a gap and lower the energy.", "The surface stress isn't converged with thickness: a thinner slab gives -0.1 N/m.", "The cut breaks 7.6 Bi–O (2.20 to 2.56 Å) and 1.3 Se–O (1.66 Å) bonds per nm², besides 6.4 Bi–O (2.69 to 2.95 Å) contacts, for the two new faces together.", "The values leave out spin–orbit coupling, which takes the crystal's gap from 3.14 to 2.86 eV, and can move both band edges.", "Another cut of this face, which the learned potential puts about as low or lower, wasn't calculated to the end or failed a check.", "The remaining notes are on the crystal's structure and ground state.", "The ground state's band edges weren't searched for again with spin–orbit coupling, so its gap with that may be too wide.", "Without spin–orbit coupling, a wide gap in r²SCAN of an oxide of Bi is typically within about 10% of the measured edge of absorption."]}, "run_times": {"this_property": ["The learned potential PET-OMat, first guess at the structure, which DFT may not use (37 atoms): 12 s on 4 vCPUs (AMD EPYC).", "The learned potential PET-OMat, screening and relaxations of candidate slabs, 6 runs: from 2.2 min (at most 128 atoms, 1 face) to 13 min (at most 128 atoms, 13 faces) on 16 vCPUs (AMD EPYC), summing to 31 min.", "r²SCAN single point, 22 runs: from 12 s (37 atoms, 12 k-points, cell with vacuum) to 7.2 min (111 atoms, 40 k-points, cell with vacuum) on 16 vCPUs (AMD EPYC), summing to 51 min.", "r²SCAN relaxation in a fixed cell, 5 runs (cell with vacuum): from 35 s (37 atoms, 6 k-points, 9 steps) to 7.7 min (111 atoms, 21 k-points, 9 steps) on 16 vCPUs, summing to 14 min.", "r²SCAN single point with band energies, 2 runs (cell with vacuum): 2.2 min (74 atoms, 12 k-points, bands at 29 k-points) and 8.4 min (111 atoms, 40 k-points, bands at 22 k-points) on 16 vCPUs (AMD EPYC).", "r²SCAN single point with band energies, 2 runs (37 atoms, 15 k-points, bands at 1 k-point): 34 s each on 4 vCPUs (Intel Xeon).", "HSE06 single point with band energies (37 atoms, 15 k-points, bands at 6 k-points): 66 s on 16 vCPUs (AMD EPYC).", "HSE06 single point, 2 runs (cell with vacuum): 1.9 min (37 atoms, 6 k-points) and 12 min (74 atoms, 8 k-points) on 16 vCPUs.", "Together these used 32 vCPU-hours.", "These runs were for 6 cuts of its faces together."]}}